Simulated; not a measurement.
{"formula": "NiGePoO", "space_group": "P4/nmm", "property": "magnetic ground state among collinear orders", "method": {"name": "r²SCAN+rVV10", "program": "dft", "known_error": "On metals of V to Ni other than oxides and halides in our tests, it told rightly whether a magnet has a net moment or is an antiferromagnet in 82 of 96, made strong magnets' net moments 14% too large on average, and gave moments to 13 of 22 that have no magnetic order."}, "notes": ["The moments are spins alone, and a site's is that within a sphere whose radius is about 0.4 of its atom's shortest bond.", "The values with spin–orbit coupling rest on a further run, with no atom moved and the spins started along c. All the others leave it out.", "The polarisation is averaged over about 0.1 eV.", "Moments that are too large can reverse the polarisation's sign, as they do in iron.", "Nearly all the compounds of Po from which the hull is built are copies of like elements' compounds, so a missing competing phase is likelier than usual.", "In our tests, without rVV10, r²SCAN made most magnetic metals' net moments too large, a few by over half. A weak moment can be several times too large, and even a large one may not be real."], "caution": "Some of these results are doubtful; see the notes after them.", "structure": {"origin_choice": 2, "cell": {"a": 3.428, "c": 12.822}, "sites": [["Ni", "2a", 0.75, 0.25, 0], ["Ge", "2c", 0.25, 0.25, 0.4125], ["Po", "2c", 0.25, 0.25, 0.8452], ["O", "2c", 0.25, 0.25, 0.5555]], "relaxed_in": "r²SCAN+rVV10", "starting_structure": "a guess, made by putting other elements into another crystal's structure, with its cell estimated from like compounds, by learned potentials and a fit to DFT's volumes"}, "values": {"magnetic_order": "ferromagnetic", "kind_of_order_is_decided_in_this_method": false, "net_moment_μB_per_formula_unit": 0.25, "magnetisation_T": 0.039, "site_moments_μB": {"Ni": 0.22}, "spin_polarisation_at_fermi_level_percent": 17, "with_spin_orbit": {"sizes_of_spin_moments_μB": {"Ni": 0.24}, "net_spin_moment_μB_per_formula_unit": 0.26}, "without_it_on_the_same_k_points": {"sizes_of_spin_moments_μB": {"Ni": 0.18}, "net_spin_moment_μB_per_formula_unit": 0.2}, "list_of_orders": [{"order": "parallel spins", "energy_meV_per_magnetic_atom": 0}, {"order": "spins opposed in all of the Ni–Ni pairs at 12.82 Å", "energy_meV_per_magnetic_atom": 0.4}, {"order": "no moments", "energy_meV_per_magnetic_atom": 6.7}]}, "ground_state": {"method": "r²SCAN+rVV10", "program": "dft", "energy_above_hull_meV_per_atom": 421}, "notes_on_the_results": {"notes": ["By their coarse meshes of k-points, the list's energies can be several meV off.", "The magnetic order is undecided, since the lowest states are too close to rank with confidence. The values are for one of them. DFT often gives a metal weak moments that the real one lacks, so this one's may not be real.", "This is the lowest state found from nine collinear starts. The list's distances and energies, per Ni, are from rougher runs with fewer k-points, on the structure relaxed from parallel spins. With the two compared states relaxed and with the full k-points, the best other state lies within 0.1 meV per Ni of it."]}}